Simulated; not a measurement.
{"property": "how strain changes a point defect's energies", "host": "silicon", "formula": "Si", "defect": "Ga on a site of Si paired with Ga on a site of Si", "symbol": "Ga_Si–Ga_Si", "method": "Plane-wave PAW DFT, in a supercell of 256 sites with one k-point away from Γ, Gaussian smearing of 0.01 eV and no symmetry, at 0 K and without vibrations, dispersion or spin–orbit coupling. Each charge starts from its own lowest site, structure and spin, which a search of many sites, rebonded shapes and random moves had found in r²SCAN and HSE06, without strain and with an older build. HSE06 relaxed the atoms to 0.005 eV/Å without strain, and to 0.01 at each strain of the series. DD-r²SCAN and r²SCAN each moved the atoms again, without strain. Each method has its own lattice and elastic constants, and its cutoff's middle is 390 eV in HSE06, 450 eV in DD-r²SCAN and 450 eV in r²SCAN. DD-r²SCAN is a dielectric-dependent global hybrid on r²SCAN, whose 8.5% of exact exchange is the inverse of r²SCAN's optical permittivity. G₀W₀ gives only the slope of the host's gap, on r²SCAN's orbitals and lattice and among 6×6×6 k-points, and warned that its gap or screening isn't converged. Each relaxed cell was searched for lower electronic states, with an open shell's net spin held. A strained one starts from the unstrained structure and magnetic order, so another form may come lower under strain. Dipoles come from the stress less the perfect supercell's, averaged over the defect's own symmetry. Charged formation energies have Kumagai and Oba's correction, with r²SCAN's static permittivity and its slope in the strain. Their dipoles take the band edge's own slope, in place of the program's estimated offset.", "known_error": "Against measurements, and as a share of their mean size, HSE06 missed the volumes of 12 dopants in Si, Ge, GaAs and diamond by 20% on average, the pressure shifts of 16 levels in Si, Ge, GaAs and InP by 19%, and the traceless dipoles of 6 defects in Si and diamond by 26%, with every clear sign right. Most of those levels' shifts are largely the band's own. No other host was checked, and so no oxide or nitride.", "definitions": "Strain and stress are positive in tension. The conventional cell's a lies along x and its b in the plane of x and y, and tensors are listed as xx, yy, zz, yz, xz and xy. The elastic dipole is minus the formation energy's slope in the strain, with the atoms' chemical potentials fixed. The relaxation volume is that energy's slope in the pressure, where 1 Å³ is 6.24 meV/GPa. It's the crystal's change of volume at a fixed number of sites. An atom's listed neighbours are only its nearest, and may leave out bonds that are over about a tenth longer. A charged defect's values depend on where its electrons go, and have the Fermi level tied to the valence band's top unless they name the conduction band. Where a strain splits either edge, dipoles and slopes take its mean, while the series takes the highest valence state and the lowest conduction one. Under biaxial strain the crystal is a film on the named plane with a free face, and under uniaxial stress a bar along the named direction with free sides, both by linear elasticity. Slopes are for the printed orientation under each equivalent plane or direction. The series takes at each sign the one that lowers the energy most, as if the defect could turn. Each charge is oriented and turned by itself, so the difference of two charges' printed slopes needn't be a level's.", "notes": ["At the charge -2: In the search this pair lay above its separated parts at every Fermi level, so it isn't bound, and would last only while they can't move."], "host_crystal": {"space_group": "Fd-3m", "a_b_c_Å": {"HSE06": [5.439, 5.439, 5.439], "DD-r²SCAN": [5.438, 5.438, 5.438], "r²SCAN": [5.444, 5.444, 5.444]}, "volume_per_atom_Å3": {"HSE06": 20.11, "DD-r²SCAN": 20.1, "r²SCAN": 20.17}, "bulk_modulus_GPa": {"HSE06": 98, "DD-r²SCAN": 99, "r²SCAN": 97}, "elastic_constants_in_HSE06_GPa": {"C11": 169, "C12": 63, "C44": 81}, "band_gap_eV": {"HSE06": 1.14, "DD-r²SCAN": 1.13, "r²SCAN": 0.77}, "gap_under_pressure_meV_per_GPa": {"HSE06": -17.8, "DD-r²SCAN": -17.0, "r²SCAN": -17.7, "G₀W₀": -15.4}, "dipole_to_add_per_unit_charge_for_the_conduction_band_in_HSE06_eV": [-1.7, -1.7, -1.7, 0.0, 0.0, 0.0]}, "states": [{"charge": 0, "net_spin_μB": 0, "structure_in_HSE06": {"point_group_within_0.04_Å": "-3m", "in_words": "One Ga has 3 Si at 2.36 Å, and lies 0.35 Å from a site of Si, which in the perfect crystal has 4 neighbours at a mean 2.35 Å. A second has the same distances.", "nearest_atoms_Å": ["Ga -0.88 0.88 0.88", "Ga 0.88 -0.88 -0.88", "Si 0.79 2.06 2.06", "Si -0.79 -2.06 -2.06", "Si 2.06 0.79 -2.06", "Si -2.06 2.06 -0.79", "Si 2.06 -2.06 0.79", "Si -2.07 -0.79 2.07"]}, "Bader_charges_and_volumes_in_HSE06": "Ga +0.23 e and 20.6 Å³; Ga +0.23 e and 20.6 Å³", "elastic_dipole_eV": {"HSE06": [6.1, 6.1, 6.1, -3.5, 3.5, 3.5], "DD-r²SCAN": [5.3, 5.3, 5.3, -3.8, 3.8, 3.8], "r²SCAN": [4.8, 4.8, 4.8, -4.0, 4.0, 4.0]}, "relaxation_volume_Å3": {"HSE06": 10.0, "DD-r²SCAN": 8.7, "r²SCAN": 8.0}, "slopes_of_the_formation_energy": {"meV_per_%_of_biaxial_strain": {"(0 0 1), (0 1 0), (1 0 0)": {"HSE06": -77, "DD-r²SCAN": -68, "r²SCAN": -61}}, "meV_per_%_of_strain_under_uniaxial_stress": {"[1 1 0], [1 0 1], [0 1 -1]": {"HSE06": -73, "DD-r²SCAN": -72, "r²SCAN": -71}, "[1 -1 0], [1 0 -1], [0 1 1]": {"HSE06": 2, "DD-r²SCAN": 8, "r²SCAN": 14}}}}, {"charge": -1, "net_spin_μB": 1, "structure_in_HSE06": {"point_group_within_0.04_Å": "-3m", "in_words": "One Ga has 3 Si at 2.38 Å and 1 Ga at 2.60 Å, and lies on a site of Si, which in the perfect crystal has 4 neighbours at a mean 2.35 Å. A second has the same distances. The largest moments, in μB, are 0.23 on Ga and 0.23 on Ga.", "nearest_atoms_Å": ["Ga -0.75 0.75 0.75", "Ga 0.75 -0.75 -0.75", "Si 0.74 2.06 2.06", "Si -0.74 -2.06 -2.06", "Si 2.06 0.74 -2.06", "Si -2.06 2.06 -0.74", "Si 2.06 -2.06 0.74", "Si -2.06 -0.74 2.06"]}, "Bader_charges_and_volumes_in_HSE06": "Ga +0.19 e and 19.6 Å³; Ga +0.19 e and 19.6 Å³", "elastic_dipole_eV": {"HSE06": [4.6, 4.6, 4.6, -2.3, 2.3, 2.3], "DD-r²SCAN": [4.0, 4.0, 4.0, -2.4, 2.4, 2.4], "r²SCAN": [3.7, 3.7, 3.7, -2.4, 2.4, 2.4]}, "relaxation_volume_Å3": {"HSE06": 7.5, "DD-r²SCAN": 6.4, "r²SCAN": 6.2}, "relaxation_volume_with_the_Fermi_level_at_the_conduction_band_Å3": {"HSE06": 10.3, "DD-r²SCAN": 9.2, "r²SCAN": 9.0}, "slopes_of_the_formation_energy": {"meV_per_%_of_biaxial_strain": {"(0 0 1), (0 1 0), (1 0 0)": {"HSE06": -57, "DD-r²SCAN": -50, "r²SCAN": -47}}, "meV_per_%_of_strain_under_uniaxial_stress": {"[1 1 0], [1 0 1], [0 1 -1]": {"HSE06": -52, "DD-r²SCAN": -49, "r²SCAN": -47}, "[1 -1 0], [1 0 -1], [0 1 1]": {"HSE06": -2, "DD-r²SCAN": 2, "r²SCAN": 3}}}}, {"charge": -2, "net_spin_μB": 0, "structure_in_HSE06": {"point_group_within_0.04_Å": "-3m", "in_words": "One Ga has 3 Si at 2.38 Å and 1 Ga at 2.39 Å, and lies on a site of Si, which in the perfect crystal has 4 neighbours at a mean 2.35 Å. A second has the same distances.", "nearest_atoms_Å": ["Ga 0.69 0.69 -0.69", "Ga -0.69 -0.69 0.69", "Si 2.06 2.06 0.68", "Si 0.68 -2.06 2.06", "Si -2.06 0.68 2.06", "Si 2.06 -0.68 -2.06", "Si -0.68 2.06 -2.06", "Si -2.06 -2.06 -0.68"]}, "Bader_charges_and_volumes_in_HSE06": "Ga +0.17 e and 18.9 Å³; Ga +0.17 e and 18.8 Å³", "elastic_dipole_eV": {"HSE06": [4.0, 4.0, 4.0, 0.1, 0.1, -0.1], "DD-r²SCAN": [3.5, 3.5, 3.5, 0.1, 0.1, -0.1], "r²SCAN": [3.3, 3.3, 3.3, 0.1, 0.1, -0.1]}, "relaxation_volume_Å3": {"HSE06": 6.6, "DD-r²SCAN": 5.6, "r²SCAN": 5.4}, "relaxation_volume_with_the_Fermi_level_at_the_conduction_band_Å3": {"HSE06": 12.3, "DD-r²SCAN": 11.0, "r²SCAN": 11.0}, "slopes_of_the_formation_energy": {"meV_per_%_of_biaxial_strain": {"(0 0 1), (0 1 0), (1 0 0)": {"HSE06": -51, "DD-r²SCAN": -44, "r²SCAN": -41}}, "meV_per_%_of_strain_under_uniaxial_stress": {"[1 1 0], [1 0 -1], [0 1 -1]": {"HSE06": -23, "DD-r²SCAN": -20, "r²SCAN": -18}, "[1 -1 0], [0 1 1], [1 0 1]": {"HSE06": -25, "DD-r²SCAN": -21, "r²SCAN": -20}}}}], "levels": [{"transition": "(0/-1)", "above_the_valence_band_eV": {"HSE06": 0.55, "DD-r²SCAN": 0.44, "r²SCAN": 0.28}, "growth_of_its_distance_from_the_valence_band_meV_per_GPa": {"HSE06": -15, "DD-r²SCAN": -14, "r²SCAN": -11}, "growth_of_its_distance_from_the_conduction_band_meV_per_GPa": {"HSE06": -2, "DD-r²SCAN": -3, "r²SCAN": -7}}, {"transition": "(-1/-2)", "above_the_valence_band_eV": {"HSE06": 0.91, "DD-r²SCAN": 0.87, "r²SCAN": 0.68}, "growth_of_its_distance_from_the_valence_band_meV_per_GPa": {"HSE06": -5, "DD-r²SCAN": -5, "r²SCAN": -5}, "growth_of_its_distance_from_the_conduction_band_meV_per_GPa": {"HSE06": -12, "DD-r²SCAN": -12, "r²SCAN": -13}}], "agreement_of_the_methods": "Each of the defect's volumes and slopes has 3 methods. Of the 17 that aren't close to zero, they agree on every sign, and their range is a median 18% of the largest size. They agree on the order of the charges' volumes.", "series_in_HSE06": {"hydrostatic_pressure": {"volume_change_%": [-1.5, 0.0, 1.5], "pressure_GPa": [1.52, 0.0, -1.42], "band_gap_eV": [1.109, 1.136, 1.162], "charge_0": {"change_in_formation_energy_meV": [90, 0, -93], "mean_distance_from_Ga_to_its_3_nearest_Si_Å": [2.353, 2.364, 2.374]}, "charge_-1": {"change_in_formation_energy_meV": [68, 0, -70], "mean_distance_from_Ga_to_its_3_nearest_Si_Å": [2.363, 2.375, 2.387]}, "charge_-2": {"change_in_formation_energy_meV": [60, 0, -62], "mean_distance_from_Ga_to_its_3_nearest_Si_Å": [2.364, 2.376, 2.388]}, "(0/-1)_above_the_valence_band_eV": [0.533, 0.554, 0.577], "(-1/-2)_above_the_valence_band_eV": [0.903, 0.912, 0.92]}, "biaxial_strain_on_(0 0 1)_unless_another_is_named": {"strain_%": [-2.0, -1.0, 0.0, 1.0, 2.0], "stress_GPa": [-3.92, -1.9, 0.0, 1.8, 3.49], "volume_change_per_unit_strain": 1.26, "band_gap_eV": [0.89, 1.015, 1.136, 0.965, 0.799], "rise_of_the_valence_top_beyond_its_mean_slope_meV": [97, 46, 0, 86, 169], "what_spin–orbit_coupling_would_add_to_that_rise_meV": [0, 0, 0, -14, -16], "charge_0": {"change_in_formation_energy_meV": [87, 62, 0, -88, -196], "mean_distance_from_Ga_to_its_3_nearest_Si_Å": [2.35, 2.356, 2.364, 2.373, 2.382]}, "charge_-1": {"change_in_formation_energy_meV": [-13, 4, 0, -150, -309], "mean_distance_from_Ga_to_its_3_nearest_Si_Å": [2.357, 2.366, 2.375, 2.386, 2.396]}, "charge_-2": {"change_in_formation_energy_meV": [-99, -43, 0, -225, -448], "mean_distance_from_Ga_to_its_3_nearest_Si_Å": [2.356, 2.366, 2.376, 2.386, 2.397]}, "(0/-1)_above_the_valence_band_eV": [0.453, 0.497, 0.554, 0.493, 0.442], "(-1/-2)_above_the_valence_band_eV": [0.826, 0.865, 0.912, 0.837, 0.773]}, "uniaxial_stress_along_[1 1 0]_unless_another_is_named": {"strain_%": [-1.0, 0.0, 1.0], "stress_GPa": [-1.76, 0.0, 1.7], "volume_change_per_unit_strain": 0.59, "band_gap_eV": [1.027, 1.136, 1.048], "rise_of_the_valence_top_beyond_its_mean_slope_meV": [74, 0, 40], "what_spin–orbit_coupling_would_add_to_that_rise_meV": [-13, 0, -5], "charge_0": {"direction": ["[1 -1 0]", null, "[1 1 0]"], "change_in_formation_energy_meV": [-16, 0, -72], "mean_distance_from_Ga_to_its_3_nearest_Si_Å": [2.362, 2.364, 2.37]}, "charge_-1": {"direction": ["[1 -1 0]", null, "[1 1 0]"], "change_in_formation_energy_meV": [-78, 0, -91], "mean_distance_from_Ga_to_its_3_nearest_Si_Å": [2.373, 2.375, 2.382]}, "charge_-2": {"direction": ["[1 1 0]", null, "[1 -1 0]"], "change_in_formation_energy_meV": [-126, 0, -105], "mean_distance_from_Ga_to_its_3_nearest_Si_Å": [2.372, 2.376, 2.382]}, "(0/-1)_above_the_valence_band_eV": [0.492, 0.554, 0.536], "(-1/-2)_above_the_valence_band_eV": [0.864, 0.912, 0.898]}}, "run_times": ["HSE06 relaxation and search for lower states of the perfect supercell, in the DFT code (256 atoms): 30 s on one H200.", "HSE06 relaxation and search for lower states, in the DFT code, 3 runs (256 atoms): 44 to 54 s each on one H100.", "HSE06 relaxations and searches for lower states under strain of the perfect supercell, in the DFT code, 2 runs (256 atoms): 59 to 105 s each on one H100.", "HSE06 relaxations and searches for lower states under strain of the perfect supercell, in the DFT code, 2 runs (256 atoms): 61 to 65 s each on one H200.", "HSE06 relaxations and searches for lower states under strain, in the DFT code, 3 runs (256 atoms): 242 to 257 s each on one H100.", "DD-r²SCAN relaxation and search for lower states of the perfect supercell, in the DFT code (256 atoms): 47 s on one H200.", "DD-r²SCAN relaxation and search for lower states, in the DFT code, 3 runs (256 atoms): 50 to 58 s each on one H100.", "r²SCAN relaxation and search for lower states of the perfect supercell, in the DFT code (256 atoms): 158 s on 16 vCPUs (AMD EPYC).", "r²SCAN relaxation and search for lower states, in the DFT code, 3 runs (256 atoms): 146 to 726 s each on 16 vCPUs (AMD EPYC, Intel Xeon)."]}